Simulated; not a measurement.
{"formula": "La3Mg2Pt3In", "space_group": "Amm2", "property": "plasma frequency and Fermi velocity", "method": {"name": "r²SCAN", "program": "The DFT code and BoltzTraP2 26.3.1", "known_error": "In our tests on 28 metals, its plasma frequencies missed the measured ones by 13% in the median and were mostly too high, most of all in the magnets Fe and FeSn, at 1.7 and 2.6 times the measured."}, "notes": ["BoltzTraP2 interpolated the bands from 1160 irreducible k-points. The sums over the Fermi surface are at 300 K, without spin–orbit coupling. The plasma frequency is Drude's, unscreened. All electrons are taken to have one mean free path λ, which isn't calculated. Correlations that make electrons heavier are left out."], "structure": {"cell": {"a": 4.179, "b": 13.321, "c": 7.673}, "sites": [["La", "2a", 0, 0, 0], ["La", "4d", 0, 0.2061, 0.3706], ["Mg", "4e", 0.5, 0.1175, 0.6984], ["Pt", "2a", 0, 0, 0.5939], ["Pt", "4e", 0.5, 0.169, 0.0776], ["In", "2b", 0.5, 0, 0.345]], "relaxed_in": "r²SCAN", "starting_structure": "a guess, made by putting other elements into another crystal's structure, and relaxing or resizing it with learned potentials"}, "values": {"plasma_frequency_eV": 3.24, "rms_fermi_velocity_1e5_m_per_s": 3.8, "resistivity_times_mean_free_path_1e-16_ohm_m2": 19.1, "lowest_plasma_frequency_eV": 2.38, "highest_plasma_frequency_eV": 4.15, "resistivity_times_mean_free_path_along_best_axis_1e-16_ohm_m2": 12.0, "resistivity_times_mean_free_path_along_worst_axis_1e-16_ohm_m2": 34.5}, "ground_state": {"method": "r²SCAN", "program": "dft", "energy_above_hull_meV_per_atom": 0, "magnetic_order": "none"}, "notes_on_the_results": {"notes": ["The plasma frequency is 4.15 eV along a, 2.94 along b and 2.38 along c, with a root mean square of 3.24. On their own k-mesh, these sums have 0.66 states per eV and atom at the Fermi level.", "The resistivity times λ is 12.0 × 10⁻¹⁶ Ω m² along a, 22.3 along b and 34.5 along c, with a harmonic mean of 19.1."]}, "run_times": {"this_property": ["r²SCAN single point with band energies (9 atoms, 210 k-points, bands at 70 k-points): 41 s on 4 vCPUs (AMD EPYC).", "r²SCAN single point with band energies, 6 runs (9 atoms, 210 k-points): from 18 s (bands at 175 k-points) to 59 s (bands at 1,160 k-points) on 16 vCPUs (AMD EPYC), summing to 3.3 min.", "BoltzTraP2, band interpolation and Boltzmann transport, 4 runs (9 atoms, 6 bands): from 3 s (70 irreducible k-points) to 8 s (1,160 irreducible k-points) on 4 vCPUs (Intel Xeon), summing to 18 s.", "Together these used 57 vCPU-minutes."]}}